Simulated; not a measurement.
{"material": "R-3m Ba₃As₂O₈(0001) on Pmc2₁ ScAlN₂(100) [wurtzite (11-20)]", "family": "junctions of semiconductors and insulators", "design": {"substrate": "ScAlN2", "film": "Ba3As2O8", "fit": 1}, "method": "One abrupt interface between two stoichiometric slabs in vacuum, at 0 K, with the film strained to the substrate. Indices are on the axes of each space group's standard setting. Each crystal was relaxed beforehand in r²SCAN+rVV10 in VASP. The learned potential PET-MAD ranked its faces and endings, and with D3 chose the arrangement, and but for magnetic metals and some other magnets set the film's thinning and inner displacements and each slab's far face, which DFT holds as they are. r²SCAN+rVV10 in our DFT code (PAW, 480 eV, dipole correction) relaxed up to 6 Å on each side of the interface, and the same atoms of each slab alone, for up to three pairs of endings. The values are those of the pair with the highest work of separation less the cost of its two cuts, which is the potential's less what the bare slabs gain in DFT. Band edges are those of the unstrained bulk crystals in HSE06, plus any spin–orbit shift from r²SCAN in VASP, lined up by the atoms' potentials in each slab's middle, and followed to the interface along any field there.", "check_against_measurements": {"summary": "The valence offsets were compared with published measurements on 103 pairs, whatever face was measured, and the conduction offsets on 40, many of them derived from measured gaps. They were 0.91 and 0.93 eV off (root mean square). Half of the valence offsets were within 0.38 eV, but 19 missed by over 1 eV, and the worst by 3.9 eV. Sorted afterwards, those with a face that is said to be made neutral by a partly filled plane, or with a warning of a field, did no better than predicting no change, and those with a gap of over 6 eV were about 1.2 eV off. The work and the dipole are unchecked. About a fifth of the library was added after this comparison: most of its magnets, ordered alloys and semimetals, every crystal of over 24 atoms, and those with Pr, Nd or a noble gas.", "properties": {"valence offset": {"bar": "missed, with a mean error in a change of 0.92 eV, against a bar of 0.35 and 1.76 for predicting no change", "least_change_taken_as_resolved": "0.95 eV"}, "conduction offset": {"bar": "missed, with a mean error in a change of 0.70 eV, against a bar of 0.35 and 1.42 for predicting no change", "least_change_taken_as_resolved": "0.95 eV"}}}, "known_limit": "Our DFT code often warns that a k-mesh, which is shifted off Γ, lacks the crystal's symmetry. For 107 bulk crystals with that warning, the HSE06 gaps were within 0.1 eV of VASP's. Its effect on the slabs is untested.", "warnings": ["Under this face, ScAlN₂'s ordered cell has planes with unlike shares of Sc and Al, where a random alloy's are alike. So its bare levels and the values belong to this ordering and ending, and needn't be the alloy's.", "ScAlN₂ is a small ordered cell, which stands for a crystal whose mixed atoms are usually disordered. Its gap and band edges may differ from a random one's by a few tenths of an eV.", "Nothing tests how far the two crystals would react in time, or whether this interface could be grown. Other faces, endings or oxygen contents can give very different values."], "substrate": {"formula": "ScAlN2", "space_group": "Pmc2_1", "lattice_lengths_A": [3.322, 5.916, 4.934], "face": "(100)", "cells_in_the_ending": 1, "outer_planes_before_relaxing": "Sc₂N₂, Al₂N₂ at 1.7 Å", "on_the_relaxed_bare_face": "each element's outermost atom lies at a depth of 0.0 Å for Sc, 0.1 Å for N and 1.7 Å for Al", "hse06_gap_eV": 4.21, "r2scan_rvv10_gap_without_spin_orbit_coupling_eV": 3.37, "spin_orbit_coupling_included": false, "bare_ionisation_energy_eV": 3.92, "bare_electron_affinity_eV": -0.28}, "film": {"formula": "Ba3As2O8", "space_group": "R-3m", "lattice_lengths_A": [5.752, 5.752, 21.204], "face": "(0001)", "cells_in_the_ending": 1, "outer_planes_before_relaxing": "Ba, O₃ at 0.6 Å, As at 1.1 Å, BaO₂ at 2.7 Å", "on_the_relaxed_bare_face": "each element's outermost atom lies at a depth of 0.0 Å for Ba, 0.3 Å for O and 1.0 Å for As", "note": "The lattice lengths are the unstrained crystal's, and the bare levels the strained film's.", "hse06_gap_eV": 6.27, "r2scan_rvv10_gap_without_spin_orbit_coupling_eV": 5.1, "spin_orbit_coupling_included": true, "bare_ionisation_energy_eV": 5.77, "bare_electron_affinity_eV": -0.5}, "fit": "2 cells of Ba₃As₂O₈(0001) on 2 of ScAlN₂(100), with [1-210] along [010], in 58.4 Å² and 174 atoms; the film is strained by +2.9% and −0.9% in the plane and −0.3% along its normal", "values": {"valence_offset_eV": -4.0, "conduction_offset_eV": -1.94, "work_of_separation_J_per_m2": 0.75, "shortest_distance_across_A": 2.26, "interface_dipole_eV": -2.16, "alignment": "staggered (type II), with the lower conduction edge in Ba₃As₂O₈ and the higher valence edge in ScAlN₂"}, "standard_errors": {}, "definitions": {"valence_offset_eV": "The film's valence edge less the substrate's.", "conduction_offset_eV": "The film's conduction edge less the substrate's.", "work_of_separation_J_per_m2": "The energy to part the interface into two relaxed slabs, with the film still strained.", "shortest_distance_across_A": "The shortest distance between an atom of the substrate and one of the film.", "interface_dipole_eV": "How far joining raises the film's levels against the substrate's, from where a common vacuum level puts them."}, "search": ["the learned potential PET-MAD, with D3's dispersion, relaxed 32 placings of 2 pairs of endings, and has a work of separation of 0.92 J/m² for this one", "ScAlN₂ ends, before relaxing and in one cell of its face, in Sc₂N₂, Al₂N₂ at 1.7 Å", "Ba₃As₂O₈ ends, before relaxing and in one cell of its face, in Ba, O₃ at 0.6 Å, As at 1.1 Å, BaO₂ at 2.7 Å", "ScAlN₂'s indices are on its ordered cell's axes, and its (100) is the (11-20) face of its parent wurtzite"], "other_endings": ["in the same DFT with ScAlN₂ ending in Al₂N₂, Sc₂N₂ at 1.7 Å, which ranks 0.04 J/m² behind: valence offset −2.07 eV, conduction offset −0.01 eV, dipole −3.14 eV and work of separation 0.71 J/m², with a bare ionisation energy of 6.83 eV for ScAlN₂ and O–Al nearest across (its joined cell's furthest atom, of O, moved 1.38 Å; less sure, for a rearranged joined cell)"], "bonding": "shortest distance across 2.26 Å (O–Sc, the film's atom first); contacts within 1.17 times their covalent radii and 0.7 Å of both atoms' shortest: O–Sc 6.9 per nm² at 2.26–2.46 Å, Ba–N 3.4 per nm² at 2.59–2.77 Å", "structure": {"cell_A": [[0.0, 5.916, 0.0], [-9.868, 0.0, 0.0], [0.0, 0.0, 53.76]], "symbols": "Al Al N N Sc Sc N N Al Al N N Sc Sc N N Al Al N N Sc Sc N N Al Al N N Sc Sc N N Al Al N N Sc Sc N N Al Al N N Sc Sc N N Al Al N N Sc Sc N N Al Al N N Sc Sc N N Al Al N N Sc Sc N N Al Al N N Sc Sc N N Al Al N N Sc Sc N N Al Al N N Sc Sc N N Ba O O O As O Ba O As O O O Ba Ba O O O As O Ba O As O O O Ba Ba O O O As O Ba O As O O O Ba Ba O O O As O Ba O As O O O Ba Ba O O O As O Ba O As O O O Ba Ba O O O As O Ba O As O O O Ba", "substrate_atoms": 96, "positions_from_the_learned_potential_A": [[-2.3, 3.69, 7.27], [-4.77, 2.23, 7.27], [-0.55, 3.84, 6.96], [-3.02, 2.08, 6.96], [-0.01, 4.91, 8.58], [-2.48, 1.0, 8.58], [-2.8, 4.82, 8.66], [-0.34, 1.1, 8.66], [-2.38, 3.89, 10.32], [-4.85, 2.03, 10.32], [-0.5, 3.8, 10.27], [-2.96, 2.11, 10.27], [-0.0, 4.88, 11.94], [-2.47, 1.04, 11.94], [-2.77, 4.83, 11.94], [-0.31, 1.09, 11.94], [-2.38, 3.9, 13.61], [-4.84, 2.01, 13.61], [-0.5, 3.78, 13.61], [-2.96, 2.13, 13.61], [-0.0, 4.88, 15.27], [-2.47, 1.04, 15.27], [-2.77, 4.83, 15.27], [-0.31, 1.09, 15.27], [-2.38, 3.9, 16.93], [-4.84, 2.01, 16.93], [-0.5, 3.78, 16.93], [-2.96, 2.13, 16.93], [-0.0, 4.88, 18.59], [-2.47, 1.04, 18.59], [-2.77, 4.83, 18.59], [-0.31, 1.09, 18.59], [-2.38, 3.9, 20.25], [-4.84, 2.01, 20.25], [-0.5, 3.78, 20.25], [-2.96, 2.13, 20.25], [-0.04, 4.86, 21.94], [-2.51, 1.05, 21.94], [-2.76, 4.84, 21.87], [-0.34, 1.06, 21.86], [-2.47, 3.96, 23.61], [-4.88, 2.09, 23.58], [-0.57, 3.71, 23.6], [-2.98, 2.14, 23.65], [-9.7, 4.62, 25.21], [-2.32, 1.01, 25.24], [-2.99, 5.05, 25.05], [-0.2, 0.8, 25.07], [-7.23, 3.69, 7.27], [-9.7, 2.23, 7.27], [-5.48, 3.84, 6.96], [-7.95, 2.08, 6.96], [-4.95, 4.91, 8.58], [-7.41, 1.0, 8.58], [-7.74, 4.82, 8.66], [-5.27, 1.1, 8.66], [-7.31, 3.89, 10.32], [-9.78, 2.03, 10.32], [-5.43, 3.8, 10.27], [-7.9, 2.11, 10.27], [-4.94, 4.88, 11.94], [-7.4, 1.04, 11.94], [-7.71, 4.83, 11.94], [-5.24, 1.09, 11.94], [-7.31, 3.9, 13.61], [-9.78, 2.01, 13.61], [-5.43, 3.78, 13.61], [-7.9, 2.13, 13.61], [-4.94, 4.88, 15.27], [-7.4, 1.04, 15.27], [-7.71, 4.83, 15.27], [-5.24, 1.09, 15.27], [-7.31, 3.9, 16.93], [-9.78, 2.01, 16.93], [-5.43, 3.78, 16.93], [-7.9, 2.13, 16.93], [-4.94, 4.88, 18.59], [-7.4, 1.04, 18.59], [-7.71, 4.83, 18.59], [-5.24, 1.09, 18.59], [-7.31, 3.9, 20.25], [-9.78, 2.01, 20.25], [-5.43, 3.78, 20.25], [-7.9, 2.13, 20.25], [-4.92, 4.91, 21.9], [-7.39, 1.04, 21.93], [-7.72, 4.84, 21.86], [-5.23, 1.12, 21.9], [-7.27, 3.93, 23.52], [-9.8, 1.93, 23.52], [-5.4, 3.88, 23.59], [-7.94, 2.17, 23.58], [-5.08, 5.22, 25.23], [-7.62, 1.03, 25.28], [-7.65, 4.93, 25.06], [-5.5, 1.25, 25.12], [-3.25, 5.78, 46.8], [-0.83, 4.19, 46.35], [-0.79, 1.44, 46.34], [-3.19, 2.78, 46.41], [-1.63, 2.81, 45.78], [-3.22, 5.76, 44.37], [-9.83, 5.77, 44.3], [-1.68, 2.82, 44.08], [-3.26, 5.76, 42.68], [-9.01, 1.42, 42.14], [-8.98, 4.2, 42.13], [-1.67, 5.81, 42.1], [-1.62, 2.8, 41.55], [-9.85, 5.77, 39.92], [-2.45, 1.24, 39.33], [-2.49, 4.38, 39.34], [-9.79, 2.77, 39.36], [-3.27, 5.77, 38.76], [-9.8, 5.75, 37.35], [-1.62, 2.81, 37.21], [-8.24, 2.82, 37.07], [-9.84, 5.76, 35.66], [-0.79, 4.37, 35.09], [-0.76, 1.24, 35.08], [-8.25, 5.81, 35.05], [-3.26, 5.76, 34.5], [-1.63, 2.82, 32.88], [-9.08, 1.21, 32.31], [-9.11, 4.29, 32.46], [-1.61, 5.74, 32.13], [-9.82, 5.68, 31.79], [-1.05, 2.32, 29.47], [-3.57, 0.06, 30.07], [-9.5, 5.47, 30.16], [-1.6, 3.11, 28.06], [-2.52, 1.88, 27.28], [-2.45, 4.49, 28.4], [-0.27, 3.54, 27.1], [-0.2, 0.27, 27.88], [-8.19, 2.83, 46.8], [-5.76, 1.24, 46.35], [-5.73, 4.4, 46.34], [-8.13, 5.74, 46.41], [-6.56, 5.77, 45.78], [-8.16, 2.8, 44.37], [-4.9, 2.81, 44.3], [-6.62, 5.78, 44.08], [-8.19, 2.81, 42.68], [-4.08, 4.37, 42.14], [-4.05, 1.24, 42.13], [-6.61, 2.85, 42.1], [-6.55, 5.76, 41.55], [-4.92, 2.82, 39.92], [-7.39, 4.2, 39.33], [-7.42, 1.42, 39.34], [-4.86, 5.73, 39.36], [-8.21, 2.81, 38.76], [-4.87, 2.8, 37.35], [-6.56, 5.77, 37.21], [-3.3, 5.78, 37.07], [-4.9, 2.81, 35.66], [-5.72, 1.42, 35.09], [-5.69, 4.2, 35.08], [-3.32, 2.85, 35.05], [-8.2, 2.8, 34.5], [-6.56, 5.77, 32.88], [-4.13, 4.29, 32.19], [-4.1, 1.51, 32.3], [-6.52, 2.89, 32.19], [-4.9, 2.87, 31.66], [-6.34, 0.12, 30.08], [-8.26, 2.79, 30.15], [-4.79, 2.78, 29.98], [-6.64, 5.68, 28.44], [-7.45, 4.24, 28.24], [-7.48, 1.1, 27.73], [-5.14, 5.54, 27.63], [-5.13, 2.7, 27.33]], "relaxed_positions_A": [[-2.3, 3.69, 7.27], [-4.77, 2.23, 7.27], [-0.55, 3.84, 6.96], [-3.02, 2.08, 6.96], [-0.01, 4.91, 8.58], [-2.48, 1.0, 8.58], [-2.8, 4.82, 8.66], [-0.34, 1.1, 8.66], [-2.38, 3.89, 10.32], [-4.85, 2.03, 10.32], [-0.5, 3.8, 10.27], [-2.96, 2.11, 10.27], [-0.0, 4.88, 11.94], [-2.47, 1.04, 11.94], [-2.77, 4.83, 11.94], [-0.31, 1.09, 11.94], [-2.38, 3.9, 13.61], [-4.84, 2.01, 13.61], [-0.5, 3.78, 13.61], [-2.96, 2.13, 13.61], [-0.0, 4.88, 15.27], [-2.47, 1.04, 15.27], [-2.77, 4.83, 15.27], [-0.31, 1.09, 15.27], [-2.38, 3.9, 16.93], [-4.84, 2.01, 16.93], [-0.5, 3.78, 16.93], [-2.96, 2.13, 16.93], [-0.0, 4.88, 18.59], [-2.47, 1.04, 18.59], [-2.77, 4.83, 18.59], [-0.31, 1.09, 18.59], [-2.38, 3.9, 20.25], [-4.84, 2.01, 20.25], [-0.5, 3.78, 20.25], [-2.96, 2.13, 20.25], [-0.03, 4.86, 21.93], [-2.51, 1.05, 21.94], [-2.78, 4.84, 21.88], [-0.34, 1.06, 21.86], [-2.46, 3.96, 23.6], [-4.87, 2.09, 23.56], [-0.56, 3.71, 23.59], [-2.98, 2.14, 23.65], [-9.74, 4.61, 25.21], [-2.32, 1.03, 25.24], [-2.95, 5.05, 25.07], [-0.21, 0.81, 25.09], [-7.23, 3.69, 7.27], [-9.7, 2.23, 7.27], [-5.48, 3.84, 6.96], [-7.95, 2.08, 6.96], [-4.95, 4.91, 8.58], [-7.41, 1.0, 8.58], [-7.74, 4.82, 8.66], [-5.27, 1.1, 8.66], [-7.31, 3.89, 10.32], [-9.78, 2.03, 10.32], [-5.43, 3.8, 10.27], [-7.9, 2.11, 10.27], [-4.94, 4.88, 11.94], [-7.4, 1.04, 11.94], [-7.71, 4.83, 11.94], [-5.24, 1.09, 11.94], [-7.31, 3.9, 13.61], [-9.78, 2.01, 13.61], [-5.43, 3.78, 13.61], [-7.9, 2.13, 13.61], [-4.94, 4.88, 15.27], [-7.4, 1.04, 15.27], [-7.71, 4.83, 15.27], [-5.24, 1.09, 15.27], [-7.31, 3.9, 16.93], [-9.78, 2.01, 16.93], [-5.43, 3.78, 16.93], [-7.9, 2.13, 16.93], [-4.94, 4.88, 18.59], [-7.4, 1.04, 18.59], [-7.71, 4.83, 18.59], [-5.24, 1.09, 18.59], [-7.31, 3.9, 20.25], [-9.78, 2.01, 20.25], [-5.43, 3.78, 20.25], [-7.9, 2.13, 20.25], [-4.93, 4.9, 21.9], [-7.4, 1.04, 21.92], [-7.73, 4.84, 21.87], [-5.24, 1.11, 21.91], [-7.28, 3.93, 23.52], [-9.8, 1.93, 23.51], [-5.4, 3.88, 23.62], [-7.94, 2.16, 23.57], [-5.04, 5.23, 25.22], [-7.63, 1.02, 25.26], [-7.69, 4.92, 25.07], [-5.49, 1.24, 25.12], [-3.24, 5.79, 46.65], [-0.81, 4.2, 46.2], [-0.78, 1.45, 46.18], [-3.18, 2.79, 46.25], [-1.61, 2.82, 45.62], [-3.21, 5.77, 44.21], [-9.81, 5.78, 44.15], [-1.67, 2.83, 43.93], [-3.24, 5.77, 42.52], [-8.99, 1.43, 41.98], [-8.96, 4.21, 41.97], [-1.66, 5.82, 41.94], [-1.6, 2.81, 41.39], [-9.83, 5.78, 39.76], [-2.44, 1.25, 39.17], [-2.47, 4.39, 39.19], [-9.78, 2.78, 39.21], [-3.26, 5.78, 38.61], [-9.79, 5.76, 37.2], [-1.61, 2.82, 37.06], [-8.22, 2.83, 36.91], [-9.82, 5.77, 35.5], [-0.77, 4.38, 34.94], [-0.74, 1.25, 34.93], [-8.24, 5.82, 34.9], [-3.25, 5.77, 34.35], [-1.61, 2.83, 32.72], [-9.06, 1.22, 32.25], [-9.12, 4.3, 32.39], [-1.59, 5.77, 32.05], [-9.8, 5.71, 31.7], [-1.11, 2.3, 29.56], [-3.56, 0.18, 29.95], [-9.43, 5.51, 30.09], [-1.61, 3.09, 28.13], [-2.52, 1.87, 27.33], [-2.44, 4.49, 28.45], [-0.24, 3.5, 27.2], [-0.22, 0.26, 27.81], [-8.17, 2.84, 46.65], [-5.75, 1.25, 46.2], [-5.71, 4.41, 46.18], [-8.11, 5.75, 46.25], [-6.54, 5.78, 45.62], [-8.14, 2.81, 44.21], [-4.88, 2.82, 44.15], [-6.6, 5.79, 43.93], [-8.18, 2.82, 42.52], [-4.06, 4.38, 41.98], [-4.03, 1.25, 41.97], [-6.59, 2.86, 41.94], [-6.54, 5.77, 41.39], [-4.9, 2.83, 39.76], [-7.37, 4.21, 39.17], [-7.41, 1.43, 39.19], [-4.84, 5.74, 39.21], [-8.19, 2.82, 38.61], [-4.86, 2.81, 37.2], [-6.54, 5.78, 37.06], [-3.29, 5.79, 36.91], [-4.89, 2.82, 35.5], [-5.71, 1.43, 34.94], [-5.68, 4.21, 34.93], [-3.3, 2.86, 34.9], [-8.18, 2.81, 34.35], [-6.54, 5.78, 32.72], [-4.12, 4.32, 32.11], [-4.11, 1.55, 32.24], [-6.51, 2.94, 32.11], [-4.9, 2.91, 31.58], [-6.34, 0.16, 30.04], [-8.26, 2.75, 30.03], [-4.8, 2.8, 29.91], [-6.62, 5.7, 28.41], [-7.39, 4.24, 28.22], [-7.49, 1.1, 27.71], [-5.12, 5.58, 27.61], [-5.13, 2.71, 27.22]], "largest_force_eV_per_A": 0.053}, "run_times": ["structure search with the learned potential PET-MAD and D3 (174 atoms): 334 s on 16 vCPUs (AMD EPYC).", "r²SCAN+rVV10 potentials and edges of a bulk crystal in our DFT code, 2 runs (8 to 13 atoms): 4 to 8 s each on 16 vCPUs (AMD EPYC).", "HSE06 band edges of a bulk crystal in our DFT code, 2 runs (8 to 13 atoms): 5 to 15 s each on 16 vCPUs (AMD EPYC).", "r²SCAN+rVV10 relaxation of a slab in our DFT code (174 atoms): 1,024 s on 16 vCPUs (AMD EPYC).", "r²SCAN+rVV10 single point of a slab in our DFT code, 5 runs (78 to 174 atoms): 25 to 265 s each on 16 vCPUs (AMD EPYC, Intel Xeon).", "r²SCAN+rVV10 relaxation of a slab in our DFT code, 4 runs (78 to 174 atoms): 76 to 857 s each on 16 vCPUs (AMD EPYC)."]}